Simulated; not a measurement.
{"formula": "Sr6ScRu2O12", "space_group": "C2/m", "property": "Bader charges", "method": {"name": "r²SCAN, with Bader's analysis of the density", "program": "our DFT code", "known_error": "In our tests on over 100 crystals, our DFT code's and VASP's mean charges of an element differed by 0.01 e in the median, and by about 0.3 e at most, in perchlorates, where our DFT code's match a calculation with all the electrons."}, "notes": ["Sites are numbered by element in the order of the structure's list, and are given only where an element's atoms differ by 0.05 e or more.", "A Bader charge is not an oxidation state: in a salt it's usually smaller, and in an alloy it also counts how the atoms share the space.", "Our own script averages the atoms' charges, and gives any maximum of the density on a bond between two like atoms of a non-metal or metalloid to those atoms.", "Electrons between the atoms, as in an electride, count as an atom's unless the density has a maximum there.", "The remaining notes are on the crystal's structure and ground state.", "Without a U, r²SCAN can turn an insulating oxide or halide with moments into a metal.", "r²SCAN can give a metal moments that are too large, or that the real one lacks, and can choose the wrong order."], "caution": "The crystal's structure or ground state is in some doubt; see the notes after the results.", "structure": {"cell": {"a": 16.791, "b": 5.599, "c": 6.883, "beta": 113.98}, "sites": [["Sr", "4i", 0.118, 0, 0.7122], ["Sr", "4i", 0.2124, 0, 0.2888], ["Sr", "4i", 0.4508, 0, 0.7108], ["Sc", "2a", 0, 0, 0], ["Ru", "4i", 0.3328, 0, 0.0015], ["O", "4e", 0.25, 0.25, 0], ["O", "4i", 0.0587, 0, 0.3334], ["O", "4i", 0.2805, 0, 0.6835], ["O", "4i", 0.3839, 0, 0.3171], ["O", "8j", 0.0855, 0.2583, -0.0025]], "relaxed_in": "r²SCAN", "starting_structure": "a guess, made by putting other elements into another crystal's structure, and relaxing or resizing it with learned potentials"}, "values": {"mean_charges_e": {"Sr": 1.6, "Sc": 2.04, "Ru": 1.97, "O": -1.3}, "charges_of_unlike_sites_e": {"O1": -1.2, "O2": -1.48, "O3": -1.3, "O4": -1.28, "O5": -1.26}, "mean_basin_volumes_Å3": {"Sr": 16.7, "Sc": 7.8, "Ru": 9.8, "O": 14.0}}, "ground_state": {"method": "r²SCAN", "program": "our DFT code", "energy_above_hull_meV_per_atom": 0, "magnetic_order": "ferromagnetic", "kind_of_order_is_decided_in_this_method": false}, "notes_on_the_results": {"notes": ["The remaining notes are on the crystal's structure and ground state.", "The magnetic order is undecided, since the lowest states are too close to rank with confidence.", "The ground state leaves out spin–orbit coupling, which is strong on Ru, and can change or remove the moments, and with them the order and any gap."]}, "run_times": {"this_property": ["Our DFT code, r²SCAN single point with Bader charges (21 atoms, 480 k-points, spin-polarised): 1.8 min on 16 vCPUs (AMD EPYC)."]}}